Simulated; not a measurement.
{"material": "P-4m2 Si₃Ge(112) [diamond structure (110)] on Pnnm RuSb₂(110)", "family": "junctions of semiconductors and insulators", "design": {"substrate": "RuSb2", "film": "Si3Ge", "fit": 1}, "method": "One abrupt interface between two stoichiometric slabs in vacuum, at 0 K, with the film strained to the substrate. Indices are on the axes of each space group's standard setting. Each crystal was relaxed beforehand in r²SCAN+rVV10 in VASP. The learned potential PET-MAD ranked its faces and endings, and with D3 chose the arrangement, and but for magnetic metals and some other magnets set the film's thinning and inner displacements and each slab's far face, which DFT holds as they are. r²SCAN+rVV10 in our DFT code (PAW, 480 eV, dipole correction) relaxed up to 6 Å on each side of the interface, and the same atoms of each slab alone, for up to three pairs of endings. The values are those of the pair with the highest work of separation less the cost of its two cuts, which is the potential's less what the bare slabs gain in DFT. Band edges are those of the unstrained bulk crystals in HSE06, plus any spin–orbit shift from r²SCAN in VASP, lined up by the atoms' potentials in each slab's middle, and followed to the interface along any field there.", "check_against_measurements": {"summary": "The valence offsets were compared with published measurements on 103 pairs, whatever face was measured, and the conduction offsets on 40, many of them derived from measured gaps. They were 0.91 and 0.93 eV off (root mean square). Half of the valence offsets were within 0.38 eV, but 19 missed by over 1 eV, and the worst by 3.9 eV. Sorted afterwards, those with a face that is said to be made neutral by a partly filled plane, or with a warning of a field, did no better than predicting no change, and those with a gap of over 6 eV were about 1.2 eV off. The work and the dipole are unchecked. About a fifth of the library was added after this comparison: most of its magnets, ordered alloys and semimetals, every crystal of over 24 atoms, and those with Pr, Nd or a noble gas.", "properties": {"valence offset": {"bar": "missed, with a mean error in a change of 0.92 eV, against a bar of 0.35 and 1.76 for predicting no change", "least_change_taken_as_resolved": "0.95 eV"}, "conduction offset": {"bar": "missed, with a mean error in a change of 0.70 eV, against a bar of 0.35 and 1.42 for predicting no change", "least_change_taken_as_resolved": "0.95 eV"}}}, "warnings": ["Si₃Ge is a small ordered cell, which stands for a crystal whose mixed atoms are usually disordered. Its gap and band edges may differ from a random one's by a few tenths of an eV.", "Nothing tests how far the two crystals would react in time, or whether this interface could be grown. Other faces, endings or oxygen contents can give very different values."], "caution": "Some of these results are doubtful; see the notes after them.", "substrate": {"formula": "RuSb2", "space_group": "Pnnm", "lattice_lengths_A": [5.96, 6.696, 3.201], "face": "(110)", "cells_in_the_ending": 1, "outer_planes_before_relaxing": "Sb, Sb at 1.3 Å, Ru₂ at 2.0 Å, Sb at 2.8 Å", "on_the_relaxed_bare_face": "each element's outermost atom lies at a depth of 0.0 Å for Sb and 2.1 Å for Ru", "hse06_gap_eV": 0.52, "r2scan_rvv10_gap_without_spin_orbit_coupling_eV": 0.17, "spin_orbit_coupling_included": true, "bare_ionisation_energy_eV": 5.05, "bare_electron_affinity_eV": 4.53}, "film": {"formula": "Si3Ge", "space_group": "P-4m2", "lattice_lengths_A": [3.868, 3.868, 5.496], "face": "(112)", "cells_in_the_ending": 1, "outer_planes_before_relaxing": "Si₃Ge, Si₃Ge at 2.0 Å", "on_the_relaxed_bare_face": "each element's outermost atom lies at a depth of 0.0 Å for Ge and 0.2 Å for Si", "note": "The lattice lengths are the unstrained crystal's, and the bare levels the strained film's.", "hse06_gap_eV": 0.82, "r2scan_rvv10_gap_without_spin_orbit_coupling_eV": 0.47, "spin_orbit_coupling_included": true, "bare_ionisation_energy_eV": 5.32, "bare_electron_affinity_eV": 4.49}, "fit": "2 cells of Si₃Ge(112) on 3 of RuSb₂(110), with [02-1] along [1-11], in 86.1 Å² and 194 atoms; the film is strained by +1.2% and +0.3% in the plane and −0.4% along its normal", "values": {"valence_offset_eV": 0.27, "conduction_offset_eV": 0.57, "work_of_separation_J_per_m2": 1.54, "shortest_distance_across_A": 2.52, "interface_dipole_eV": 0.53, "alignment": "staggered (type II), with the lower conduction edge in RuSb₂ and the higher valence edge in Si₃Ge"}, "standard_errors": {"valence_offset_eV": 0.2, "conduction_offset_eV": 0.2, "interface_dipole_eV": 0.2}, "definitions": {"valence_offset_eV": "The film's valence edge less the substrate's.", "conduction_offset_eV": "The film's conduction edge less the substrate's.", "work_of_separation_J_per_m2": "The energy to part the interface into two relaxed slabs, with the film still strained.", "shortest_distance_across_A": "The shortest distance between an atom of the substrate and one of the film.", "interface_dipole_eV": "How far joining raises the film's levels against the substrate's, from where a common vacuum level puts them.", "standard_errors": "Rough allowances for tied endings, a field in a slab, charge in r²SCAN's bands or a semimetal's gap on the k-mesh. They aren't statistical, and leave out the method's own error."}, "search": ["the learned potential PET-MAD, with D3's dispersion, relaxed 32 placings, and has a work of separation of 1.51 J/m² for this one", "RuSb₂ ends, before relaxing and in one cell of its face, in Sb, Sb at 1.3 Å, Ru₂ at 2.0 Å, Sb at 2.8 Å", "Si₃Ge ends, before relaxing and in one cell of its face, in Si₃Ge, Si₃Ge at 2.0 Å", "Si₃Ge's indices are on its ordered cell's axes, and its (112) is the (110) face of its parent diamond structure", "the far face of Si₃Ge, away from the interface, is capped with hydrogen, which the count of atoms includes"], "other_endings": [], "bonding": "shortest distance across 2.52 Å (Si–Sb, the film's atom first); contacts within 1.17 times their covalent radii and 0.7 Å of both atoms' shortest: Si–Sb 7.0 per nm² at 2.52–2.76 Å, Si–Ru 1.2 per nm² at 2.58 Å, Ge–Sb 2.3 per nm² at 2.81–2.92 Å, Ge–Ru 1.2 per nm² at 2.93 Å", "structure": {"cell_A": [[3.201, 8.964, 0.0], [-9.604, 0.0, 0.0], [0.0, 0.0, 60.48]], "symbols": "Sb Sb Ru Ru Sb Sb Sb Sb Ru Ru Sb Sb Sb Sb Ru Ru Sb Sb Sb Sb Ru Ru Sb Sb Sb Sb Ru Ru Sb Sb Sb Sb Ru Ru Sb Sb Sb Sb Ru Ru Sb Sb Sb Sb Ru Ru Sb Sb Sb Sb Ru Ru Sb Sb Sb Sb Ru Ru Sb Sb Sb Sb Ru Ru Sb Sb Sb Sb Ru Ru Sb Sb Sb Sb Ru Ru Sb Sb Sb Sb Ru Ru Sb Sb Sb Sb Ru Ru Sb Sb Si Ge Si Si Si Ge Si Si Si Ge Si Si Si Ge Si Si Si Ge Si Si Si Ge Si Si Si Ge Si Si Si Ge Si Si Si Ge Si Si Si Ge Si Si Si Ge Si Si Si Ge Si Si H H H H Si Ge Si Si Si Ge Si Si Si Ge Si Si Si Ge Si Si Si Ge Si Si Si Ge Si Si Si Ge Si Si Si Ge Si Si Si Ge Si Si Si Ge Si Si Si Ge Si Si Si Ge Si Si H H H H", "substrate_atoms": 90, "positions_from_the_learned_potential_A": [[-6.4, 3.89, 7.58], [-4.8, 8.89, 8.53], [-6.4, 6.93, 9.3], [-4.8, 2.45, 9.21], [-4.8, 4.99, 10.11], [-6.4, 1.89, 11.27], [-6.4, 8.0, 11.67], [-4.8, 4.89, 12.94], [-6.4, 2.92, 13.73], [-4.8, 7.4, 13.73], [-4.8, 0.95, 14.51], [-6.4, 6.85, 15.77], [-6.4, 3.99, 16.13], [-4.8, 0.93, 17.39], [-6.4, 7.92, 18.18], [-4.8, 3.44, 18.18], [-4.8, 5.96, 18.96], [-6.4, 2.89, 20.22], [-6.4, 0.03, 20.58], [-4.8, 5.93, 21.84], [-6.4, 3.96, 22.63], [-4.8, 8.44, 22.63], [-4.8, 1.99, 23.42], [-6.38, 7.89, 24.71], [-6.4, 5.03, 25.03], [-5.01, 1.91, 26.22], [-3.16, 8.87, 27.39], [-4.79, 4.43, 27.05], [-4.86, 6.95, 27.9], [-6.4, 4.53, 29.1], [-3.2, 3.89, 7.58], [-1.6, 8.89, 8.53], [-3.2, 6.93, 9.3], [-1.6, 2.45, 9.21], [-1.6, 4.99, 10.11], [-3.2, 1.89, 11.27], [-3.2, 8.0, 11.67], [-1.6, 4.89, 12.94], [-3.2, 2.92, 13.73], [-1.6, 7.4, 13.73], [-1.6, 0.95, 14.51], [-3.2, 6.85, 15.77], [-3.2, 3.99, 16.13], [-1.6, 0.93, 17.39], [-3.2, 7.92, 18.18], [-1.6, 3.44, 18.18], [-1.6, 5.96, 18.96], [-3.2, 2.89, 20.22], [-3.2, 0.03, 20.58], [-1.6, 5.93, 21.84], [-3.2, 3.96, 22.63], [-1.6, 8.44, 22.63], [-1.6, 1.99, 23.42], [-3.19, 7.88, 24.75], [-3.18, 5.02, 25.04], [-1.46, 1.86, 26.14], [-3.22, 0.21, 27.04], [-1.56, 4.34, 27.03], [-1.78, 6.77, 28.08], [-3.19, 2.69, 28.36], [0.0, 3.89, 7.58], [1.6, 8.89, 8.53], [0.0, 6.93, 9.3], [-8.0, 2.45, 9.21], [1.6, 4.99, 10.11], [0.0, 1.89, 11.27], [0.0, 8.0, 11.67], [1.6, 4.89, 12.94], [-0.0, 2.92, 13.73], [1.6, 7.4, 13.73], [-8.0, 0.95, 14.51], [0.0, 6.85, 15.77], [-0.0, 3.99, 16.13], [-8.0, 0.93, 17.39], [-0.0, 7.92, 18.18], [-8.0, 3.44, 18.18], [1.6, 5.96, 18.96], [-0.0, 2.89, 20.22], [-0.0, 0.03, 20.58], [1.6, 5.93, 21.84], [-0.0, 3.96, 22.63], [1.6, 8.44, 22.63], [-8.0, 1.99, 23.42], [-0.03, 7.93, 24.71], [-0.0, 5.05, 25.03], [-7.95, 1.92, 26.37], [-6.37, 8.93, 27.12], [1.58, 4.5, 27.07], [1.35, 7.1, 27.8], [0.08, 3.45, 28.93], [-6.4, 4.04, 51.66], [0.83, 3.97, 51.64], [-5.55, 6.23, 51.63], [0.0, 1.73, 51.62], [-6.38, 7.38, 49.76], [-5.58, 2.88, 49.75], [-8.77, 0.63, 49.72], [-0.0, 5.1, 49.72], [0.03, 1.78, 47.83], [-5.58, 6.24, 47.81], [0.83, 4.0, 47.81], [-6.41, 3.99, 47.79], [0.04, 5.14, 45.9], [-8.77, 0.65, 45.88], [-5.58, 2.89, 45.89], [-6.41, 7.37, 45.87], [-6.37, 4.01, 43.97], [0.83, 4.0, 43.95], [-5.59, 6.24, 43.96], [-0.02, 1.76, 43.94], [-6.38, 7.37, 42.04], [-5.58, 2.88, 42.02], [-8.8, 0.63, 42.03], [-0.02, 5.11, 42.01], [0.02, 1.76, 40.11], [-5.59, 6.23, 40.08], [0.8, 3.99, 40.09], [-6.43, 3.99, 40.07], [0.01, 5.11, 38.18], [-8.8, 0.62, 38.15], [-5.61, 2.86, 38.16], [-6.44, 7.34, 38.14], [-6.4, 3.99, 36.24], [0.8, 3.98, 36.22], [-5.62, 6.22, 36.23], [-0.05, 1.74, 36.21], [-6.44, 7.37, 34.33], [-5.56, 2.8, 34.39], [-8.81, 0.61, 34.24], [-0.06, 5.12, 34.34], [0.04, 1.64, 32.23], [-5.57, 6.17, 32.48], [0.77, 3.86, 32.58], [-6.49, 3.93, 32.56], [-0.04, 5.12, 30.85], [-2.39, 5.45, 30.57], [-5.7, 2.73, 30.75], [-6.22, 7.03, 30.36], [-5.9, 3.33, 52.88], [0.3, 4.69, 52.9], [-6.01, 6.94, 52.87], [-9.12, 1.03, 52.85], [0.01, 8.53, 51.66], [-2.38, 8.45, 51.64], [-2.35, 1.75, 51.63], [-3.2, 6.21, 51.62], [-3.18, 2.9, 49.76], [0.82, 7.36, 49.75], [-2.37, 5.12, 49.72], [-6.41, 0.62, 49.72], [-3.17, 6.26, 47.83], [-2.38, 1.76, 47.81], [-2.37, 8.49, 47.81], [-0.01, 8.47, 47.79], [-6.36, 0.65, 45.9], [-2.37, 5.13, 45.88], [0.82, 7.37, 45.89], [-3.21, 2.88, 45.87], [0.03, 8.49, 43.97], [-2.38, 8.48, 43.95], [-2.39, 1.76, 43.96], [-3.22, 6.24, 43.94], [-3.17, 2.88, 42.04], [0.82, 7.36, 42.02], [-2.39, 5.12, 42.03], [-6.43, 0.63, 42.01], [-3.18, 6.24, 40.11], [-2.39, 1.75, 40.08], [-2.4, 8.47, 40.09], [-0.03, 8.47, 40.07], [-6.39, 0.63, 38.18], [-2.4, 5.11, 38.15], [0.79, 7.35, 38.16], [-3.24, 2.86, 38.14], [0.0, 8.47, 36.24], [-2.41, 8.46, 36.22], [-2.42, 1.74, 36.23], [-3.25, 6.22, 36.21], [-3.16, 2.87, 34.32], [0.74, 7.39, 34.2], [-2.41, 5.13, 34.32], [-6.42, 0.59, 34.18], [-3.21, 6.42, 32.53], [-2.36, 1.75, 32.35], [-2.48, 8.61, 32.07], [-0.06, 8.49, 32.14], [-6.48, 0.64, 29.84], [-8.96, 0.74, 29.92], [1.02, 7.15, 30.43], [-3.4, 3.23, 30.8], [0.5, 7.82, 52.88], [-6.1, 0.2, 52.9], [-2.81, 2.46, 52.87], [-2.72, 5.51, 52.85]], "relaxed_positions_A": [[-6.4, 3.89, 7.58], [-4.8, 8.89, 8.53], [-6.4, 6.93, 9.3], [-4.8, 2.45, 9.21], [-4.8, 4.99, 10.11], [-6.4, 1.89, 11.27], [-6.4, 8.0, 11.67], [-4.8, 4.89, 12.94], [-6.4, 2.92, 13.73], [-4.8, 7.4, 13.73], [-4.8, 0.95, 14.51], [-6.4, 6.85, 15.77], [-6.4, 3.99, 16.13], [-4.8, 0.93, 17.39], [-6.4, 7.92, 18.18], [-4.8, 3.44, 18.18], [-4.8, 5.96, 18.96], [-6.4, 2.89, 20.22], [-6.4, 0.03, 20.58], [-4.8, 5.93, 21.84], [-6.4, 3.96, 22.63], [-4.8, 8.44, 22.63], [-4.8, 1.99, 23.42], [-6.4, 7.89, 24.71], [-6.37, 5.03, 25.04], [-4.99, 1.91, 26.23], [-3.19, 8.88, 27.37], [-4.78, 4.45, 27.05], [-4.88, 6.98, 27.94], [-6.35, 4.47, 29.11], [-3.2, 3.89, 7.58], [-1.6, 8.89, 8.53], [-3.2, 6.93, 9.3], [-1.6, 2.45, 9.21], [-1.6, 4.99, 10.11], [-3.2, 1.89, 11.27], [-3.2, 8.0, 11.67], [-1.6, 4.89, 12.94], [-3.2, 2.92, 13.73], [-1.6, 7.4, 13.73], [-1.6, 0.95, 14.51], [-3.2, 6.85, 15.77], [-3.2, 3.99, 16.13], [-1.6, 0.93, 17.39], [-3.2, 7.92, 18.18], [-1.6, 3.44, 18.18], [-1.6, 5.96, 18.96], [-3.2, 2.89, 20.22], [-3.2, 0.03, 20.58], [-1.6, 5.93, 21.84], [-3.2, 3.96, 22.63], [-1.6, 8.44, 22.63], [-1.6, 1.99, 23.42], [-3.2, 7.89, 24.74], [-3.17, 5.03, 25.04], [-1.49, 1.87, 26.15], [-3.23, 0.18, 27.04], [-1.54, 4.34, 27.04], [-1.76, 6.8, 28.03], [-3.19, 2.71, 28.39], [0.0, 3.89, 7.58], [1.6, 8.89, 8.53], [0.0, 6.93, 9.3], [-8.0, 2.45, 9.21], [1.6, 4.99, 10.11], [0.0, 1.89, 11.27], [0.0, 8.0, 11.67], [1.6, 4.89, 12.94], [0.0, 2.92, 13.73], [1.6, 7.4, 13.73], [-8.0, 0.95, 14.51], [0.0, 6.85, 15.77], [0.0, 3.99, 16.13], [-8.0, 0.93, 17.39], [0.0, 7.92, 18.18], [-8.0, 3.44, 18.18], [1.6, 5.96, 18.96], [0.0, 2.89, 20.22], [0.0, 0.03, 20.58], [1.6, 5.93, 21.84], [0.0, 3.96, 22.63], [1.6, 8.44, 22.63], [-8.0, 1.99, 23.42], [-0.02, 7.93, 24.7], [0.01, 5.04, 25.03], [-7.97, 1.93, 26.38], [-6.4, 8.94, 27.14], [1.61, 4.51, 27.06], [1.38, 7.08, 27.82], [0.13, 3.48, 28.94], [-6.41, 4.03, 51.68], [0.81, 3.95, 51.66], [-5.57, 6.22, 51.65], [-0.01, 1.72, 51.65], [-6.39, 7.37, 49.78], [-5.6, 2.86, 49.77], [-8.79, 0.62, 49.75], [-0.02, 5.09, 49.74], [0.02, 1.77, 47.85], [-5.59, 6.23, 47.83], [0.81, 3.99, 47.83], [-6.42, 3.97, 47.82], [0.03, 5.12, 45.92], [-8.78, 0.63, 45.9], [-5.59, 2.87, 45.91], [-6.42, 7.35, 45.89], [-6.38, 3.99, 43.99], [0.81, 3.99, 43.97], [-5.6, 6.23, 43.98], [-0.03, 1.74, 43.96], [-6.39, 7.35, 42.06], [-5.6, 2.86, 42.04], [-8.81, 0.62, 42.05], [-0.04, 5.1, 42.03], [0.01, 1.74, 40.13], [-5.61, 6.22, 40.11], [0.79, 3.98, 40.12], [-6.45, 3.97, 40.1], [-0.0, 5.1, 38.2], [-8.81, 0.61, 38.17], [-5.62, 2.85, 38.18], [-6.45, 7.33, 38.16], [-6.41, 3.97, 36.27], [0.78, 3.97, 36.24], [-5.63, 6.21, 36.25], [-0.06, 1.72, 36.23], [-6.46, 7.35, 34.33], [-5.58, 2.78, 34.43], [-8.83, 0.6, 34.25], [-0.07, 5.11, 34.37], [0.0, 1.64, 32.23], [-5.55, 6.1, 32.52], [0.76, 3.85, 32.6], [-6.5, 3.89, 32.59], [-0.02, 5.14, 30.87], [-2.38, 5.48, 30.56], [-5.72, 2.67, 30.78], [-6.18, 6.85, 30.37], [-5.92, 3.32, 52.9], [0.29, 4.67, 52.92], [-6.02, 6.93, 52.89], [-9.13, 1.01, 52.87], [-0.01, 8.51, 51.68], [-2.39, 8.43, 51.66], [-2.37, 1.74, 51.65], [-3.21, 6.2, 51.65], [-3.19, 2.89, 49.78], [0.81, 7.34, 49.77], [-2.38, 5.1, 49.75], [-6.42, 0.61, 49.74], [-3.18, 6.25, 47.85], [-2.39, 1.74, 47.83], [-2.39, 8.47, 47.83], [-0.02, 8.46, 47.82], [-6.37, 0.64, 45.92], [-2.38, 5.11, 45.9], [0.81, 7.35, 45.91], [-3.22, 2.87, 45.89], [0.02, 8.48, 43.99], [-2.39, 8.47, 43.97], [-2.4, 1.75, 43.98], [-3.23, 6.23, 43.96], [-3.19, 2.87, 42.06], [0.8, 7.34, 42.04], [-2.41, 5.1, 42.05], [-6.44, 0.62, 42.03], [-3.19, 6.23, 40.13], [-2.4, 1.74, 40.11], [-2.42, 8.46, 40.12], [-0.04, 8.46, 40.1], [-6.4, 0.62, 38.2], [-2.41, 5.09, 38.17], [0.78, 7.33, 38.18], [-3.25, 2.85, 38.16], [-0.01, 8.46, 36.27], [-2.42, 8.45, 36.24], [-2.43, 1.72, 36.25], [-3.26, 6.2, 36.23], [-3.19, 2.86, 34.35], [0.73, 7.38, 34.22], [-2.41, 5.1, 34.36], [-6.43, 0.57, 34.2], [-3.2, 6.37, 32.56], [-2.38, 1.75, 32.38], [-2.52, 8.58, 32.08], [-0.08, 8.49, 32.15], [-6.54, 0.61, 29.84], [-9.03, 0.86, 29.87], [1.06, 7.17, 30.45], [-3.41, 3.25, 30.84], [0.48, 7.8, 52.9], [-6.11, 0.19, 52.92], [-2.82, 2.45, 52.89], [-2.73, 5.49, 52.87]], "largest_force_eV_per_A": 0.036}, "notes_on_the_results": {"warnings": ["Alone, the slab of RuSb₂ has states deep in its gap, as a face that isn't fully reconstructed does. Its bare levels, the dipole and the work may therefore be far from a real surface's, and so may the line-up where the crystals hardly bond.", "Alone, the slab of Si₃Ge has states deep in its gap, as a face that isn't fully reconstructed does. Its bare levels, the dipole and the work may therefore be far from a real surface's, and so may the line-up where the crystals hardly bond.", "In r²SCAN's narrower gaps the two crystals' bands overlap, so charge that passes between them may make the offsets too small.", "The joined cell has rearranged, moving an atom of Sb in RuSb₂ by 1.4 Å, and another search could end elsewhere."]}, "run_times": ["structure search with the learned potential PET-MAD and D3 (194 atoms): 424 s on 16 vCPUs (AMD EPYC).", "r²SCAN+rVV10 potentials and edges of a bulk crystal in our DFT code, 2 runs (4 to 6 atoms): 4 to 5 s each on 16 vCPUs (AMD EPYC).", "HSE06 band edges of a bulk crystal in our DFT code, 2 runs (4 to 6 atoms): 7 to 38 s each on 16 vCPUs (AMD EPYC, Intel Xeon).", "r²SCAN+rVV10 relaxation of a slab in our DFT code, 3 runs (90 to 194 atoms): 93 to 465 s each on 16 vCPUs (AMD EPYC).", "r²SCAN+rVV10 single point of a slab in our DFT code (194 atoms): 478 s on 60 vCPUs (Intel Xeon).", "r²SCAN+rVV10 single point of a slab in our DFT code, 2 runs (90 to 104 atoms): 67 to 304 s each on 16 vCPUs (AMD EPYC, Intel Xeon)."]}